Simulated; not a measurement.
{"material": "Pm-3m PdCu₃(100) on P-3m1 Hf₂N₂S(01-11)", "family": "metals on semiconductors and insulators", "design": {"substrate": "Hf2N2S", "film": "PdCu3", "fit": 1}, "method": "One abrupt interface between two stoichiometric slabs in vacuum, at 0 K, with the film strained to the substrate. Indices are on the axes of each space group's standard setting. Each crystal was relaxed beforehand in r²SCAN+rVV10 in VASP. The learned potential PET-MAD ranked its faces and endings, and with D3 chose the arrangement, and but for magnetic metals and some other magnets set the film's thinning and inner displacements and each slab's far face, which DFT holds as they are. r²SCAN+rVV10 in our DFT code (PAW, 480 eV, dipole correction) relaxed up to 6 Å on each side of the interface, and the same atoms of each slab alone, for up to three pairs of endings. The values are those of the pair with the highest work of separation less the cost of its two cuts, which is the potential's less what the bare slabs gain in DFT. Band edges are those of the unstrained bulk crystals in HSE06, plus any spin–orbit shift from r²SCAN in VASP, lined up by the atoms' potentials in each slab's middle, and followed to the interface along any field there.", "check_against_measurements": {"summary": "The barriers were compared with published measurements on 249 pairs, whatever face was measured and with a pair's two barriers related by its measured gap, and were 0.45 eV off for electrons and 0.53 for holes (root mean square), with the largest misses on wide gaps. Their differences between two substrates under one metal beat predicting none, though for electrons only narrowly without the gaps of over 5 eV, but those between two metals on one substrate didn't: they were 0.44 eV off against 0.38, though 70% of those measured at 0.2 eV or more had the right sign. The works were compared with those of 62 pairs, mostly from liquid drops on ceramics or glass and then raised by 28% (the median by which the solid metals' calculated surface energies exceed their liquids' measured surface tensions), and were 0.76 J/m² too high on average, most of all on nitrides, SiC and diamond, and their differences were worse than predicting none (1.04 against 0.54 J/m²). The dipole is unchecked. Where two metals' barriers were calculated to differ by 0.65 eV or more, the measured difference was typically a third of that, so a ranking of metals is the calculation's, and may not hold in real contacts. The 25 electron barriers that were calculated at 0.6 eV or less, with 1.5 eV or more for holes, were 0.5 eV too low on average. About a fifth of the library was added after this comparison: most of its magnets, ordered alloys and semimetals, every crystal of over 24 atoms, and those with Pr, Nd or a noble gas. Eleven electron barriers with those metals, seven of them Cr's, were then 0.77 eV off, or 0.43 without Cr on BN, which was 2.2 eV too low. Three more were stopped unfinished.", "properties": {"electron barrier": {"bar": "missed, with an error in a change of substrate of 0.63 eV, against a bar of 0.40 and 1.31 for predicting no change", "least_change_taken_as_resolved": "0.65 eV"}, "hole barrier": {"bar": "missed, with an error in a change of substrate of 0.80 eV, against a bar of 0.40 and 1.71 for predicting no change", "least_change_taken_as_resolved": "0.8 eV"}}, "failed": {"a barrier's change between two metals on one substrate": "an error of 0.44 eV, against a bar of 0.40 and 0.38 for predicting no change", "work of separation": "an error in a change of 1.04 J/m², against a bar of 0.45 and 0.54 for predicting no change"}}, "known_limit": "Against measurements of liquid metals on crystals with a gap, this method's works of separation did worse than predicting no change. They are those of ideal, clean faces, and can be many times the measured ones, above all on diamond, SiC and nitrides.", "warnings": ["Nothing tests how far the two crystals would react in time, or whether this interface could be grown. Other faces, endings or oxygen contents can give very different values."], "substrate": {"formula": "Hf2N2S", "space_group": "P-3m1", "lattice_lengths_A": [3.571, 3.571, 6.394], "face": "(01-11)", "cells_in_the_ending": 1, "outer_planes_before_relaxing": "N, Hf₂S at 0.8 Å, N at 1.7 Å, N at 2.8 Å", "on_the_relaxed_bare_face": "each element's outermost atom lies at a depth of 0.0 Å for N, 0.6 Å for S and 0.7 Å for Hf", "hse06_gap_eV": 1.75, "r2scan_rvv10_gap_without_spin_orbit_coupling_eV": 1.18, "spin_orbit_coupling_included": true, "bare_ionisation_energy_eV": 5.6, "bare_electron_affinity_eV": 3.85}, "film": {"formula": "PdCu3", "space_group": "Pm-3m", "lattice_lengths_A": [3.665, 3.665, 3.665], "face": "(100)", "cells_in_the_ending": 1, "outer_planes_before_relaxing": "PdCu, Cu₂ at 1.8 Å", "on_the_relaxed_bare_face": "each element's outermost atom lies at a depth of 0.0 Å for Pd and 0.1 Å for Cu", "note": "The lattice lengths are the unstrained crystal's, and the bare levels the strained film's.", "bare_work_function_eV": 5.01}, "fit": "4 cells of PdCu₃(100) on 2 of Hf₂N₂S(01-11), with [010] along [2-1-10], in 50.7 Å² and 144 atoms; the film is strained by −2.6% and −3.1% in the plane and +3.4% along its normal", "values": {"electron_barrier_eV": 0.6, "hole_barrier_eV": 1.15, "work_of_separation_J_per_m2": 1.79, "shortest_distance_across_A": 2.08, "interface_dipole_eV": 0.56}, "standard_errors": {}, "definitions": {"electron_barrier_eV": "The substrate's conduction edge less the Fermi level.", "hole_barrier_eV": "The Fermi level less the substrate's valence edge.", "work_of_separation_J_per_m2": "The energy to part the interface into two relaxed slabs, with the film still strained.", "shortest_distance_across_A": "The shortest distance between an atom of the substrate and one of the film.", "interface_dipole_eV": "How far joining raises the film's levels against the substrate's, from where a common vacuum level puts them."}, "search": ["the learned potential PET-MAD, with D3's dispersion, relaxed 32 placings of 2 pairs of endings, and has a work of separation of 1.93 J/m² for this one", "Hf₂N₂S ends, before relaxing and in one cell of its face, in N, Hf₂S at 0.8 Å, N at 1.7 Å, N at 2.8 Å", "PdCu₃ ends, before relaxing and in one cell of its face, in PdCu, Cu₂ at 1.8 Å"], "other_endings": ["in the same DFT with PdCu₃ ending in Cu₂, PdCu at 1.8 Å, which ranks 0.07 J/m² behind: electron barrier 0.35 eV, hole barrier 1.40 eV, dipole +0.57 eV and work of separation 1.71 J/m², with a bare work function of 4.77 eV for PdCu₃ and Cu–N nearest across (its joined cell's furthest atom, of S, moved 0.12 Å)"], "bonding": "shortest distance across 2.08 Å (Cu–N, the film's atom first); contacts within 1.17 times their covalent radii and 0.7 Å of both atoms' shortest: Cu–N 3.9 per nm² at 2.08 Å, Pd–N 3.9 per nm² at 2.22 Å, Pd–S 3.9 per nm² at 2.52 Å, Cu–Hf 7.9 per nm² at 2.77–2.97 Å, Pd–Hf 7.9 per nm² at 2.88–3.02 Å", "structure": {"cell_A": [[3.571, 0.0, 0.0], [0.0, 14.205, 0.0], [0.0, 0.0, 50.4]], "symbols": "N Hf S Hf N N Hf S Hf N N Hf S Hf N N Hf S Hf N N Hf S Hf N N Hf S Hf N N Hf S Hf N N Hf S Hf N N Hf S Hf N N Hf S Hf N N Hf S Hf N N Hf S Hf N N Hf S Hf N N Hf S Hf N N Hf S Hf N N Hf S Hf N Cu Cu Pd Cu Cu Cu Pd Cu Cu Cu Pd Cu Cu Cu Pd Cu Cu Cu Pd Cu Cu Cu Pd Cu Cu Cu Pd Cu Cu Cu Pd Cu Cu Cu Pd Cu Cu Cu Pd Cu Cu Cu Pd Cu Cu Cu Pd Cu Cu Cu Pd Cu Cu Cu Pd Cu Cu Cu Pd Cu Cu Cu Pd Cu", "substrate_atoms": 80, "positions_from_the_learned_potential_A": [[3.56, 5.53, 7.26], [1.78, 4.67, 7.93], [0.0, 2.26, 7.89], [1.78, 0.23, 8.28], [1.78, 6.5, 9.01], [1.79, 4.0, 9.95], [0.0, 3.12, 10.68], [1.78, 1.0, 10.87], [1.79, 5.91, 10.99], [0.0, 5.05, 11.67], [3.57, 2.63, 12.77], [1.79, 1.78, 13.51], [1.79, 6.73, 13.61], [3.57, 4.58, 13.72], [1.79, 3.73, 14.45], [1.79, 1.28, 15.56], [0.0, 0.44, 16.29], [3.57, 5.39, 16.4], [1.79, 3.23, 16.5], [0.0, 2.38, 17.24], [1.79, 7.04, 18.34], [0.0, 6.19, 19.08], [1.79, 4.04, 19.18], [3.57, 1.89, 19.29], [1.79, 1.04, 20.02], [3.57, 5.69, 21.13], [1.79, 4.84, 21.86], [0.0, 2.69, 21.96], [1.79, 0.54, 22.07], [1.79, 6.79, 22.8], [1.78, 4.35, 23.91], [3.56, 3.49, 24.62], [1.74, 1.34, 24.77], [1.79, 6.3, 24.86], [0.01, 5.44, 25.57], [3.47, 2.98, 26.65], [1.68, 2.14, 27.43], [3.49, 0.04, 27.6], [3.48, 4.89, 27.6], [1.68, 4.07, 28.35], [1.78, 12.63, 7.26], [3.57, 11.77, 7.93], [1.79, 9.37, 7.89], [3.56, 7.33, 8.28], [3.56, 13.6, 9.01], [0.0, 11.1, 9.95], [1.79, 10.23, 10.68], [3.57, 8.1, 10.87], [0.0, 13.02, 10.99], [1.79, 12.16, 11.67], [1.79, 9.73, 12.77], [0.0, 8.88, 13.51], [0.0, 13.83, 13.61], [1.79, 11.68, 13.72], [0.0, 10.83, 14.45], [3.57, 8.39, 15.56], [1.79, 7.54, 16.29], [1.79, 12.49, 16.4], [3.57, 10.34, 16.5], [1.79, 9.49, 17.24], [3.57, 14.14, 18.34], [1.79, 13.29, 19.08], [3.57, 11.14, 19.18], [1.79, 8.99, 19.29], [0.0, 8.14, 20.02], [1.79, 12.8, 21.13], [0.0, 11.95, 21.86], [1.79, 9.8, 21.96], [3.57, 7.64, 22.07], [0.0, 13.9, 22.8], [0.0, 11.46, 23.91], [1.8, 10.59, 24.62], [0.04, 8.44, 24.77], [3.56, 13.4, 24.85], [1.77, 12.55, 25.57], [1.89, 10.08, 26.65], [0.11, 9.24, 27.43], [1.87, 7.15, 27.6], [1.89, 11.99, 27.6], [0.11, 11.17, 28.35], [2.68, 8.38, 43.14], [0.89, 10.16, 43.14], [2.68, 10.16, 41.3], [0.89, 8.38, 41.29], [2.67, 8.38, 39.41], [0.89, 10.16, 39.41], [2.68, 10.16, 37.54], [0.89, 8.39, 37.54], [2.68, 8.39, 35.65], [0.89, 10.16, 35.65], [2.68, 10.16, 33.77], [0.89, 8.38, 33.79], [2.67, 8.37, 31.92], [0.89, 10.14, 31.92], [2.67, 10.1, 30.01], [0.89, 8.37, 30.13], [2.68, 4.83, 43.14], [0.89, 6.61, 43.14], [2.68, 6.61, 41.3], [0.89, 4.83, 41.29], [2.67, 4.83, 39.41], [0.89, 6.61, 39.41], [2.68, 6.61, 37.54], [0.89, 4.83, 37.54], [2.68, 4.83, 35.65], [0.89, 6.61, 35.65], [2.68, 6.61, 33.78], [0.9, 4.83, 33.78], [2.71, 4.86, 31.9], [0.88, 6.59, 31.89], [2.68, 6.65, 29.91], [0.93, 4.83, 30.15], [2.68, 1.28, 43.14], [0.89, 3.06, 43.14], [2.68, 3.06, 41.3], [0.89, 1.28, 41.29], [2.67, 1.28, 39.41], [0.89, 3.06, 39.41], [2.68, 3.06, 37.54], [0.89, 1.28, 37.54], [2.68, 1.28, 35.65], [0.89, 3.06, 35.65], [2.68, 3.06, 33.77], [0.9, 1.28, 33.79], [2.69, 1.27, 31.92], [0.89, 3.04, 31.92], [2.69, 3.0, 30.01], [0.9, 1.27, 30.13], [2.68, 11.94, 43.14], [0.89, 13.71, 43.14], [2.68, 13.71, 41.3], [0.89, 11.94, 41.29], [2.67, 11.94, 39.41], [0.89, 13.71, 39.41], [2.68, 13.71, 37.54], [0.89, 11.94, 37.54], [2.68, 11.94, 35.65], [0.89, 13.71, 35.65], [2.68, 13.71, 33.78], [0.89, 11.94, 33.78], [2.64, 11.96, 31.9], [0.9, 13.7, 31.89], [2.67, 13.76, 29.91], [0.85, 11.93, 30.15]], "relaxed_positions_A": [[3.56, 5.53, 7.26], [1.78, 4.67, 7.93], [0.0, 2.26, 7.89], [1.78, 0.23, 8.28], [1.78, 6.5, 9.01], [1.79, 4.0, 9.95], [0.0, 3.12, 10.68], [1.78, 1.0, 10.87], [1.79, 5.91, 10.99], [0.0, 5.05, 11.67], [3.57, 2.63, 12.77], [1.79, 1.78, 13.51], [1.79, 6.73, 13.61], [3.57, 4.58, 13.72], [1.79, 3.73, 14.45], [1.79, 1.28, 15.56], [0.0, 0.44, 16.29], [3.57, 5.39, 16.4], [1.79, 3.23, 16.5], [0.0, 2.38, 17.24], [1.79, 7.04, 18.34], [0.0, 6.19, 19.08], [1.79, 4.04, 19.18], [3.57, 1.89, 19.29], [1.79, 1.04, 20.02], [3.57, 5.69, 21.13], [1.79, 4.84, 21.86], [0.0, 2.69, 21.96], [1.79, 0.54, 22.07], [1.79, 6.79, 22.8], [1.78, 4.34, 23.9], [3.55, 3.49, 24.63], [1.74, 1.34, 24.77], [1.79, 6.29, 24.85], [0.0, 5.45, 25.57], [3.46, 2.98, 26.66], [1.67, 2.15, 27.45], [3.5, 0.05, 27.61], [3.46, 4.9, 27.61], [1.66, 4.08, 28.37], [1.78, 12.63, 7.26], [3.57, 11.77, 7.93], [1.79, 9.37, 7.89], [3.56, 7.33, 8.28], [3.56, 13.6, 9.01], [0.0, 11.1, 9.95], [1.79, 10.23, 10.68], [3.57, 8.1, 10.87], [0.0, 13.02, 10.99], [1.79, 12.16, 11.67], [1.79, 9.73, 12.77], [0.0, 8.88, 13.51], [0.0, 13.83, 13.61], [1.79, 11.68, 13.72], [0.0, 10.83, 14.45], [3.57, 8.39, 15.56], [1.79, 7.54, 16.29], [1.79, 12.49, 16.4], [3.57, 10.34, 16.5], [1.79, 9.49, 17.24], [3.57, 14.14, 18.34], [1.79, 13.29, 19.08], [3.57, 11.14, 19.18], [1.79, 8.99, 19.29], [0.0, 8.14, 20.02], [1.79, 12.8, 21.13], [0.0, 11.95, 21.86], [1.79, 9.8, 21.96], [3.57, 7.64, 22.07], [0.0, 13.9, 22.8], [0.01, 11.45, 23.9], [1.81, 10.6, 24.63], [0.04, 8.44, 24.77], [3.57, 13.39, 24.85], [1.78, 12.55, 25.57], [1.9, 10.08, 26.66], [0.12, 9.26, 27.45], [1.85, 7.15, 27.61], [1.89, 12.0, 27.61], [0.13, 11.18, 28.37], [2.68, 8.4, 43.23], [0.89, 10.18, 43.23], [2.67, 10.18, 41.39], [0.89, 8.4, 41.38], [2.67, 8.4, 39.5], [0.89, 10.18, 39.5], [2.68, 10.18, 37.63], [0.89, 8.4, 37.63], [2.68, 8.4, 35.74], [0.89, 10.18, 35.74], [2.68, 10.18, 33.84], [0.89, 8.4, 33.85], [2.67, 8.39, 31.96], [0.89, 10.16, 31.96], [2.66, 10.11, 30.0], [0.89, 8.39, 30.19], [2.68, 4.85, 43.23], [0.89, 6.62, 43.23], [2.67, 6.63, 41.39], [0.89, 4.85, 41.38], [2.67, 4.85, 39.5], [0.89, 6.63, 39.5], [2.68, 6.63, 37.63], [0.89, 4.85, 37.63], [2.68, 4.85, 35.74], [0.89, 6.63, 35.74], [2.67, 6.63, 33.85], [0.9, 4.85, 33.84], [2.72, 4.87, 31.93], [0.88, 6.61, 31.93], [2.7, 6.66, 29.94], [0.94, 4.83, 30.17], [2.68, 1.3, 43.23], [0.89, 3.07, 43.23], [2.67, 3.07, 41.39], [0.89, 1.3, 41.38], [2.67, 1.3, 39.5], [0.89, 3.07, 39.5], [2.68, 3.08, 37.63], [0.89, 1.3, 37.63], [2.68, 1.3, 35.74], [0.89, 3.08, 35.74], [2.68, 3.08, 33.84], [0.9, 1.3, 33.85], [2.69, 1.29, 31.96], [0.9, 3.06, 31.96], [2.7, 3.01, 30.0], [0.9, 1.28, 30.19], [2.68, 11.95, 43.23], [0.89, 13.73, 43.23], [2.67, 13.73, 41.39], [0.89, 11.95, 41.38], [2.67, 11.95, 39.5], [0.89, 13.73, 39.5], [2.68, 13.73, 37.63], [0.89, 11.95, 37.63], [2.68, 11.95, 35.74], [0.89, 13.73, 35.74], [2.68, 13.73, 33.85], [0.89, 11.95, 33.84], [2.64, 11.97, 31.93], [0.9, 13.71, 31.93], [2.66, 13.77, 29.94], [0.84, 11.94, 30.17]], "largest_force_eV_per_A": 0.026}, "run_times": ["structure search with the learned potential PET-MAD and D3 (144 atoms): 181 s on 16 vCPUs (Intel Xeon).", "r²SCAN+rVV10 potentials and edges of a bulk crystal in our DFT code (5 atoms): 5 s on 16 vCPUs (AMD EPYC).", "HSE06 band edges of a bulk crystal in our DFT code (5 atoms): 7 s on 16 vCPUs (AMD EPYC).", "r²SCAN+rVV10 relaxation of a slab in our DFT code, 5 runs (64 to 144 atoms): 128 to 2,101 s each on 16 vCPUs (Intel Xeon).", "r²SCAN+rVV10 single point of a slab in our DFT code, 5 runs (64 to 144 atoms): 261 to 911 s each on 16 vCPUs (Intel Xeon)."]}